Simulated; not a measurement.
{"property": "segregation of a dopant, solute or vacancy to a planar fault", "host": "GaAs", "host_structure": "zinc-blende", "fault": "antiphase boundary on (1 1 0)", "guest": "N on a site of As, neutral", "series": ["Guests on sites of As at the antiphase boundary on (1 1 0) in zinc-blende GaAs"], "definition": "A segregation energy is that of the cell with the guest at a site, less that with it at the reference, 9.1 Å from the fault's middle. A negative one means that the fault binds the guest. The two elements change places across the boundary, so that as built like atoms bond, as many of each. As the clean fault relaxed, its two sides moved 0.3 Å sideways from the ideal structure's. The record is for this charge alone, which needn't be the stable one.", "method": "r²SCAN in VASP 6.6.1, with plane waves and PAW, in a fixed periodic cell of 216 sites, in which the faults lie 18 Å apart and the guest 11.3 Å from its images. The learned potential PET-MAD, which knows no charge, relaxed 20 starts, with the guest or its neighbours pushed off each site. r²SCAN relaxed every atom, from each ideal site, shaken and without symmetry. It took the PAW files As, Ga and N, and our own optimiser moved the atoms. Any Bader charges are critic2's, on VASP's grid, and any moments are within the PAW spheres. The plane waves had a cutoff of 500 eV, with Gaussian smearing of 0.01 eV, and energies are taken to zero width. The k-mesh was 2×2×1, shifted off Γ. Each final structure was run with and without spin, unless it had closed shells and a gap of over 0.4 eV, and the lower state kept. HSE06 and PBEsol repeated the main sites as single points on r²SCAN's structures, at 500 and 500 eV. The structures were scaled by 1.002 for PBEsol, which brings the pure host to that functional's own volume. HSE06 began from r²SCAN's spin, at the one k-point (¼, ¼, ¼) and with a coarser grid for the orbitals, and its energies add r²SCAN's change from those to its own mesh and grid. There is no spin–orbit coupling, and no vibration or temperature. Neighbours are listed out to 3.00 Å, or to 1.22 times the nearest one's distance if that is more. The clean fault's and the perfect crystal's values are from smaller cells, with their own meshes and cutoffs.", "known_errors": "No segregation energy has been checked against a measurement. Wider or longer cells moved ten guests' energies by 0.003 eV (3%) on average, and at most by 0.019. A search with about three times the starts, and harder shakes, changed one of 32 cases drawn at random by over 0.01 eV: an interstitial H, by 0.08. None of those guests had a lone pair. Any checks and tests that are quoted were made in another program, our DFT code, on like cells. On 33 cases in semiconductors, the two programs' segregation energies differed on average by 0.005 eV (2%) in r²SCAN and 0.004 (2%) in HSE06, and at most by 0.04 of 1.5 eV.", "doubts": ["Some of these results are doubtful; see the notes after them."], "segregation_energy_on_the_site_nearest_the_fault's_middle_eV": {"r2SCAN": 0.384, "HSE06": 0.363, "PBEsol": 0.33}, "agreement": "The methods agree on the sign. They span 0.054, or 15% of their mean size.", "lowest_site_near_the_fault": {"height_ang": -3.04, "segregation_energy_eV": {"r2SCAN": -0.19, "HSE06": -0.194, "PBEsol": -0.182}}, "sites": [{"height_ang": -1.05, "segregation_energy_eV": {"r2SCAN": 0.384, "HSE06": 0.363, "PBEsol": 0.33}, "r2SCAN": {"without_the_guest": {"neighbours_ang": "1 As at 2.452, 2 Ga at 2.480, 1 Ga at 2.487"}, "neighbours_ang": "1 As at 2.028, 1 Ga at 2.084, 2 Ga at 2.107", "move_off_the_site_ang": 0.05, "bader_charge_e": -1.3, "gap_on_a_mesh_that_misses_the_band_edges_eV": 1.02}}, {"height_ang": -3.04, "segregation_energy_eV": {"r2SCAN": -0.19, "HSE06": -0.194, "PBEsol": -0.182}, "r2SCAN": {"without_the_guest": {"neighbours_ang": "1 Ga at 2.446, 2 Ga at 2.452, 1 Ga at 2.460"}, "neighbours_ang": "1 Ga at 2.046, 2 Ga at 2.067, 1 Ga at 2.075", "move_off_the_site_ang": 0.02, "bader_charge_e": -1.4, "gap_on_a_mesh_that_misses_the_band_edges_eV": 1.19}}, {"height_ang": -5.02, "segregation_energy_eV": {"r2SCAN": -0.004}, "r2SCAN": {"without_the_guest": {"neighbours_ang": "2 Ga at 2.456, 2 Ga at 2.465"}, "neighbours_ang": "2 Ga at 2.072, 2 Ga at 2.078", "move_off_the_site_ang": 0.02, "bader_charge_e": -1.3, "gap_on_a_mesh_that_misses_the_band_edges_eV": 1.11}}, {"height_ang": -7.05, "segregation_energy_eV": {"r2SCAN": -0.083}, "r2SCAN": {"without_the_guest": {"neighbours_ang": "4 Ga at 2.453"}, "neighbours_ang": "2 Ga at 2.064, 2 Ga at 2.080", "move_off_the_site_ang": 0.01, "bader_charge_e": -1.4, "gap_on_a_mesh_that_misses_the_band_edges_eV": 1.19}}, {"height_ang": 9.05, "role": "the reference", "stands_at_eV": 0.0, "r2SCAN": {"without_the_guest": {"neighbours_ang": "2 Ga at 2.456, 2 Ga at 2.461"}, "neighbours_ang": "2 Ga at 2.071, 2 Ga at 2.080", "move_off_the_site_ang": 0.01, "bader_charge_e": -1.3, "gap_on_a_mesh_that_misses_the_band_edges_eV": 1.12}}], "relaxation_volume_at_the_reference_from_the_cell's_pressure_r2SCAN_ang3": -28.6, "clean_fault_r2SCAN": {"energy_mJ_per_m2": 497, "expansion_along_the_normal_ang": 0.044, "volume_for_each_site_ang3": 22.86}, "perfect_crystal_r2SCAN": {"space_group": "F-43m (216)", "unstrained_cell_to_which_the_indices_refer": {"a_ang": 5.672, "b_ang": 5.672, "c_ang": 5.672, "alpha": 90.0, "beta": 90.0, "gamma": 90.0}, "bulk_modulus_at_fixed_shape_and_sites_GPa": 74, "unstrained_gap_on_its_own_denser_mesh_eV": 0.98}, "structures_r2SCAN": {"about": "The atoms are those nearest the guest, in Å from it, with z along the fault's normal.", "cell_ang": [[0.0, 11.344, 0.0], [-12.032, 0.0, 0.0], [0.0, 0.0, 36.183]], "at_a_height_of_-1.05_ang": ["N 0.000 0.000 0.000", "As 0.000 1.037 1.743", "Ga 0.002 1.234 -1.679", "Ga -1.676 -1.272 0.098", "Ga 1.677 -1.272 0.097", "Ga -1.983 2.617 1.896", "Ga 1.983 2.618 1.896", "As -1.960 -2.709 -1.944", "As 1.962 -2.709 -1.945", "As 0.003 0.021 -3.877", "As -1.947 2.792 -1.947", "As 1.950 2.792 -1.946", "As -3.927 -0.060 -0.010", "As 3.929 -0.060 -0.010", "Ga 0.000 -0.314 3.920", "Ga -1.916 -2.902 1.934", "Ga 1.917 -2.902 1.934"], "at_the_reference": ["N 0.000 0.000 0.000", "Ga 0.000 -1.198 -1.690", "Ga 0.001 -1.198 1.690", "Ga -1.704 1.194 -0.001", "Ga 1.704 1.194 -0.001", "As -1.952 -2.752 -1.934", "As -1.952 -2.752 1.934", "As 1.952 -2.752 -1.934", "As 1.953 -2.752 1.933", "As -1.949 2.755 1.935", "As -1.949 2.754 -1.937", "As 1.950 2.755 -1.937", "As 1.950 2.755 1.935", "As 0.001 0.005 3.897", "As 0.001 0.004 -3.898", "As 3.939 0.007 -0.001", "As -3.938 0.007 0.000"]}, "notes_on_the_results": {"doubts": ["The two farthest sites differ by 0.083 eV, or 22% of the largest energy near the fault, so the reference is that uncertain."]}, "run_times": ["r²SCAN relaxation of the perfect crystal, in VASP (2 atoms): 119 s on 16 vCPUs (AMD EPYC).", "a search of a boundary's structures on the learned potential PET-MAD (36 atoms): 44 s on 16 vCPUs (AMD EPYC).", "r²SCAN relaxation of a fault, with single points of it and of the perfect crystal, in VASP (36 atoms): 2,932 s on 32 vCPUs (AMD EPYC).", "a search of a guest's sites and forms on the learned potential PET-MAD (216 atoms): 103 s on 16 vCPUs (AMD EPYC).", "r²SCAN runs of the wide cell without a guest, in VASP, 2 runs (216 atoms): 814 to 3,442 s each on 32 vCPUs (AMD EPYC, Intel Xeon).", "r²SCAN relaxation and single point of a guest at one site, in VASP, 5 runs (216 atoms): 4,056 to 7,646 s each on 32 vCPUs (AMD EPYC, Intel Xeon).", "HSE06 single points on r²SCAN's structures, in VASP, 3 runs (216 atoms): 5,266 to 6,945 s each on 32 vCPUs (AMD EPYC).", "PBEsol search for the perfect crystal's volume, in VASP (2 atoms): 22 s on 16 vCPUs (Intel Xeon).", "PBEsol single points on r²SCAN's structures, in VASP, 3 runs (216 atoms): 694 to 884 s each on 32 vCPUs (AMD EPYC)."]}